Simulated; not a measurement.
{"formula": "Fr5O6At", "space_group": "C2/m", "property": "effective masses", "method": {"name": "r²SCAN+rVV10 without spin–orbit coupling or phonons, as the bare bands' conductivity masses, averaged over each edge's carriers at 300 K", "program": "The DFT code and BoltzTraP2 26.3.1"}, "notes": ["A carrier's mass is the harmonic mean over directions.", "The distance to the next band is the least at one k-point, among the states within 0.1 eV of the edge.", "Coordinates of k are in the reciprocal axes of the conventional cell.", "The remaining notes are on the crystal's structure and ground state.", "Nearly all the compounds of At and Fr from which the hull is built are copies of like elements' compounds, so a missing competing phase is likelier than usual.", "Spin–orbit coupling, left out unless a result names it, is strong in At. In our r²SCAN tests it raised four astatides' formation energies by 0.2 eV per At atom, lowered KAtF₄'s by as much, and narrowed the astatides' gaps by up to 0.9 eV.", "The gap in r²SCAN+rVV10 is typically 20 to 30% too narrow, by our tests."], "caution": "Some of these results are doubtful; see the notes after them.", "structure": {"cell": {"a": 7.251, "b": 12.526, "c": 6.911, "beta": 109.46}, "sites": [["Fr", "2a", 0, 0, 0], ["Fr", "4g", 0, 0.3314, 0], ["Fr", "4h", 0, 0.1665, 0.5], ["O", "4i", 0.3371, 0, 0.6891], ["O", "8j", 0.1734, 0.3864, 0.6763], ["At", "2d", 0, 0.5, 0.5]], "relaxed_in": "r²SCAN+rVV10", "starting_structure": "a guess, made by putting other elements into another crystal's structure, with its cell estimated from like compounds, by learned potentials and a fit to DFT's volumes"}, "values": {"electron_mass_mₑ": 0.45, "electron_masses_by_direction_mₑ": {"at 6° from c": 0.41, "at 6° from the normal to the bc plane": 0.45, "along b": 0.5}, "electron_density_of_states_mass_mₑ": 0.43, "effective_density_of_conduction_states_at_300_K_per_cm3": 7e+18, "conduction_bottom_at": "Γ", "distance_to_the_next_conduction_band_eV": 2.42, "hole_mass_mₑ": 6.2, "hole_masses_by_direction_mₑ": {"at 9° from [101]": 3.5, "at 12° from [10−1]": 7.0, "along b": 19}, "hole_density_of_states_mass_mₑ": 12, "effective_density_of_valence_states_at_300_K_per_cm3": 1e+21, "valence_top_at": "zone-boundary point k = (0, 0, 0.5)", "distance_to_the_next_valence_band_eV": 0.0}, "ground_state": {"method": "r²SCAN+rVV10", "program": "dft", "energy_above_hull_meV_per_atom": 0, "magnetic_order": "none"}, "notes_on_the_results": {"notes": ["The valence band comes within 0.02 eV of its top at Γ too.", "The gap of these bands, 1.29 eV, is well under HSE06's with spin–orbit coupling, 2.29, so their edges may be other states than the real ones, or have other shapes."], "on_the_method": {"known_error": "We have no test on bands as narrow as its holes', whose masses depend strongly on the functional, and whose real carriers often hop as small polarons."}}, "run_times": {"this_property": ["r²SCAN+rVV10 single point with band energies, 5 runs (12 atoms, 36 k-points): from 20 s (bands at 63 k-points) to 54 s (bands at 320 k-points) on 16 vCPUs (Intel Xeon), summing to 3.2 min.", "r²SCAN+rVV10 single point with band energies (12 atoms, 36 k-points, bands at 5 k-points): 32 s on 4 vCPUs (Intel Xeon).", "BoltzTraP2, band interpolation and Boltzmann transport (12 atoms, 6 bands, 594 irreducible k-points): 24 s on 4 vCPUs (Intel Xeon).", "Together these used 56 vCPU-minutes."]}}